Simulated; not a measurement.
{"formula": "Y7P3", "space_group": "P6_3mc", "property": "magnetic ordering temperature, exchange couplings and magnons", "method": {"name": "r²SCAN linear response, with a classical Monte Carlo", "program": "The DFT code and UppASD 6.0.2"}, "notes": ["The spins are turned slightly, with all the electrons free to relax, and the energy is mapped on E = −Σ J e·e over pairs of unit vectors, so a positive J favours parallel spins.", "The response is on a k-mesh of 216 points, with 212 empty bands and a smearing of 0.1 eV.", "The Curie–Weiss temperature is much rougher than an ordering temperature, and can have the wrong sign where couplings compete.", "A coupling's neighbours are the number of such pairs that an atom of its first site has, on average.", "An element's sites are numbered as they come in the structure."], "caution": "Some of these results are doubtful; see the notes after them.", "values": {"curie_temperature_K": 39, "mean_field_temperature_K": 83, "curie_weiss_temperature_K": 83, "model_keeps_the_order": true, "magnon_bandwidth_meV": 167, "mean_spins_with_what_they_induce_μB": {"Y3": 0.37}, "chief_couplings": [{"pair": "Y3–Y3", "distance_Å": 3.42, "neighbours": 2, "J_meV": 1.63}, {"pair": "Y3–Y3", "distance_Å": 3.67, "neighbours": 2, "J_meV": 7.07}, {"pair": "Y3–Y3", "distance_Å": 5.78, "neighbours": 8, "J_meV": 0.73}, {"pair": "Y3–Y3", "distance_Å": 5.9, "neighbours": 2, "J_meV": 0.48}, {"pair": "Y3–Y3", "distance_Å": 6.34, "neighbours": 2, "J_meV": 0.37}, {"pair": "Y3–Y3", "distance_Å": 7.33, "neighbours": 4, "J_meV": -0.31}, {"pair": "Y3–Y3", "distance_Å": 8.28, "neighbours": 4, "J_meV": -0.39}]}, "structure": {"cell": {"a": 9.574, "c": 6.34}, "sites": [["Y", "2b", "1/3", "2/3", 0], ["Y", "6c", 0.1215, 0.8785, 0.1531], ["Y", "6c", 0.4613, 0.5387, 0.4497], ["P", "6c", 0.1922, 0.8078, 0.7456]], "relaxed_in": "r²SCAN+rVV10", "starting_structure": "a guess, made by putting other elements into another crystal's structure, and relaxing or resizing it with learned potentials"}, "ground_state": {"method": "r²SCAN+rVV10", "program": "dft", "energy_above_hull_meV_per_atom": 79, "magnetic_order": "ferromagnetic", "kind_of_order_is_decided_in_this_method": false}, "notes_on_the_results": {"notes": ["No d or f shell in it has a moment of over 0.25 μB, so the model takes the atoms with the largest moments for its spins. Such moments needn't act as rigid spins, so its temperatures may be far off.", "In this calculation it is a metal.", "All of one atom's couplings add up to: Y3 +21.4 meV. The model fades them out between 7 and 14 Å, and each sum is of the faded ones, though the chief couplings are given whole.", "This order isn't quite stable in the model, but cooling it in UppASD finds nothing that is lower by a thousandth of its energy.", "In one direction its order has next to no stiffness, since its layers or chains are hardly coupled or since couplings cancel, and a lone layer or chain of such spins never quite orders. So the Monte Carlo's figure is only an estimate: the temperature at which the order spreads across the finite sample that was simulated, or across one of its layers. Whether and where the real crystal orders would depend on its anisotropy and on quantum fluctuations, which are left out.", "The magnons are from linear spin-wave theory without anisotropy, and some spins twist almost freely, at least in one direction, so no stiffness is given for the long waves. The higher magnons would be broadened by the electrons' spin flips. The model holds these small moments at a fixed size, so its magnons may be far off.", "Moments this small change their size as they turn, which the model leaves out, so the temperatures may be wrong by a factor of two or more.", "The remaining notes are on the crystal's structure and ground state.", "The magnetic order is undecided, since a rougher run with opposed spins, which are slight within the atomic spheres, ended near or below parallel spins and wasn't followed up. DFT often gives a metal weak moments that the real one lacks, so this one's may not be real."]}, "run_times": {"this_property": ["r²SCAN single point (20 atoms, 45 k-points, spin-polarised, light settings): 46 s on 4 vCPUs (Intel Xeon).", "r²SCAN single point with exchange couplings (20 atoms, 216 k-points, spin-polarised): 90 min on 16 vCPUs (Intel Xeon).", "UppASD, classical Heisenberg Monte Carlo temperature scan with the model's ground state and spin waves (6 spins and 432 couplings per cell, supercells of some thousands of spins): 80 s on 16 vCPUs (AMD EPYC).", "Together these used 25 vCPU-hours."]}}